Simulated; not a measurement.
{"series": "Adsorption of EtSH on monoclinic HfO₂(-111)", "what_changes": "how the surface is ended", "about": "These values are gathered from the members' own records, and the series may have further members that aren't given here. A pair of members is compared in the methods that have both. The methods disagree on it if two put it in opposite orders, each by more than any stated margin, and it's otherwise too close to tell if one is within that margin. Signs are counted likewise. A percentage is null where the mean size is within the margin. Agreement between methods doesn't show that they're right.", "quantities": [{"quantity": "adsorption energy, in eV", "methods_and_checks": ["Plane-wave PAW DFT, with one adsorbate in a periodic slab's cell. A learned potential proposed the poses, r²SCAN+rVV10 relaxed the best, and the other functionals took its lowest structure, which they relaxed again on metals and left as it was elsewhere, so another form may be lower in them. Each value is for the lowest structure found in which the adsorbate stays whole, counted from the clean slab and the free adsorbate, and is negative for binding. A member that reacted in every start, or in effect in its lowest structure, is missing. Reactions weren't searched for and no barrier was calculated, so a member with no remark on a lower product may be only metastable too. Members can also differ in their cell, as each one's coverage shows, and unlike surfaces in their slab's thickness and in how fully they're ended."], "members": [{"member": "bare monoclinic HfO₂(-111)", "note": "0.8 per nm²; S bonded to the surface's Hf at 2.78 Å, hydrogen-bonded; the search also met a lower product of a reaction, at -1.69 eV in r²SCAN+rVV10; its class is unchecked against measurements", "r²SCAN+rVV10": -1.18, "rev-vdW-DF2": -1.03, "RPBE-D3": -1.0, "HSE06-D3": -1.25, "ωB97M-V": -1.15}, {"member": "chlorinated monoclinic HfO₂(-111), with 2.3 terminal Cl and 6.9 bridging Cl per nm²", "note": "0.8 per nm²; hydrogen-bonded; its class is unchecked against measurements", "r²SCAN+rVV10": -0.42, "rev-vdW-DF2": -0.38, "RPBE-D3": -0.4, "HSE06-D3": -0.52, "ωB97M-V": -0.46}, {"member": "fluorinated monoclinic HfO₂(-111), with 18.3 F per nm²", "note": "0.8 per nm²; S bonded to the surface's Hf at 2.91 Å, with 1 Hf–F bond of the slab opened; counted from a metastable form of the clean slab; its class is unchecked against measurements", "r²SCAN+rVV10": -0.95, "rev-vdW-DF2": -0.77, "RPBE-D3": -0.64, "HSE06-D3": -1.03, "ωB97M-V": -0.93}, {"member": "hydroxylated monoclinic HfO₂(-111), with 2.3 terminal OH and 2.3 bridging OH per nm²", "note": "0.8 per nm²; S bonded to the surface's Hf at 2.81 Å, hydrogen-bonded; its class is unchecked against measurements", "r²SCAN+rVV10": -1.12, "rev-vdW-DF2": -0.97, "RPBE-D3": -0.96, "HSE06-D3": -1.19, "ωB97M-V": -1.1}, {"member": "hydroxylated monoclinic HfO₂(-111), with 2.3 terminal OH, 2.3 bridging OH and 2.3 H₂O per nm²", "note": "0.8 per nm²; S bonded to the surface's Hf at 2.87 Å; its class is unchecked against measurements", "r²SCAN+rVV10": -0.97, "rev-vdW-DF2": -0.79, "RPBE-D3": -0.8, "HSE06-D3": -1.0, "ωB97M-V": -0.96}], "agreement": {"margin": 0.05, "all methods": {"on_each_member's_sign": {"agree": 5, "disagree": 0}, "on_each_pair's_order": {"agree": 8, "disagree": 0, "too_close_to_tell": 2}}, "rev-vdW-DF2 against r²SCAN+rVV10": {"on_each_member's_sign": {"agree": 5, "disagree": 0}, "on_each_pair's_order": {"agree": 9, "disagree": 0, "too_close_to_tell": 1}, "mean_difference": 0.14, "mean_absolute_difference_as_percent_of_the_mean_size": 15.1, "mean_absolute_difference_in_changes_between_members_as_percent_of_their_mean_size": 18.3}, "RPBE-D3 against r²SCAN+rVV10": {"on_each_member's_sign": {"agree": 5, "disagree": 0}, "on_each_pair's_order": {"agree": 8, "disagree": 0, "too_close_to_tell": 2}, "mean_difference": 0.168, "mean_absolute_difference_as_percent_of_the_mean_size": 18.1, "mean_absolute_difference_in_changes_between_members_as_percent_of_their_mean_size": 35.5}, "HSE06-D3 against r²SCAN+rVV10": {"on_each_member's_sign": {"agree": 5, "disagree": 0}, "on_each_pair's_order": {"agree": 9, "disagree": 0, "too_close_to_tell": 1}, "mean_difference": -0.07, "mean_absolute_difference_as_percent_of_the_mean_size": 7.5, "mean_absolute_difference_in_changes_between_members_as_percent_of_their_mean_size": 8.9}, "ωB97M-V against r²SCAN+rVV10": {"on_each_member's_sign": {"agree": 5, "disagree": 0}, "on_each_pair's_order": {"agree": 8, "disagree": 0, "too_close_to_tell": 2}, "mean_difference": 0.008, "mean_absolute_difference_as_percent_of_the_mean_size": 2.6, "mean_absolute_difference_in_changes_between_members_as_percent_of_their_mean_size": 8.9}}}]}